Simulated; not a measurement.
{"formula": "CsAuI6", "space_group": "P-1", "property": "effective masses", "method": {"name": "r²SCAN+rVV10 without spin–orbit coupling or phonons, as the bare bands' conductivity masses, averaged over each edge's carriers at 300 K", "program": "The DFT code and BoltzTraP2 26.3.1", "known_error": "We have no test on the edges of a gap that may lie between d levels, whose masses depend strongly on the functional."}, "notes": ["A carrier's mass is the harmonic mean over directions.", "The distance to the next band is the least at one k-point, among the states within 0.1 eV of the edge.", "Spin–orbit coupling on its heavy atoms can change the masses markedly.", "Coordinates of k are in the reciprocal axes of the conventional cell."], "caution": "The crystal's structure or ground state is in some doubt; see the notes after the results.", "structure": {"cell": {"a": 6.398, "b": 7.559, "c": 7.422, "alpha": 98.36, "beta": 101.38, "gamma": 104.61}, "sites": [["Cs", "1a", 0, 0, 0], ["Au", "1f", 0.5, 0, 0.5], ["I", "2i", 0.212, 0.5675, 0.1242], ["I", "2i", 0.2747, 0.2339, 0.5982], ["I", "2i", 0.3698, 0.7921, 0.7393]], "relaxed_in": "r²SCAN+rVV10", "starting_structure": "a guess, made by putting other elements into another crystal's structure, and relaxing or resizing it with learned potentials"}, "values": {"electron_mass_mₑ": 1.2, "electron_masses_by_direction_mₑ": {"at 15° from [10−1]": 0.8, "at 13° from b": 0.9, "at 24° from [101]": 11}, "electron_density_of_states_mass_mₑ": 2.4, "effective_density_of_conduction_states_at_300_K_per_cm3": 9.2e+19, "conduction_bottom_at": "zone-boundary point k = (0, 0.5, −0.5)", "distance_to_the_next_conduction_band_eV": 0.79, "hole_mass_mₑ": 1.5, "hole_masses_by_direction_mₑ": {"at 16° from the normal to the ac plane": 0.88, "at 20° from [1−11]": 1.7, "at 7° from [10−1]": 3.9}, "hole_density_of_states_mass_mₑ": 1.8, "effective_density_of_valence_states_at_300_K_per_cm3": 6.2e+19, "valence_top_at": "zone-boundary point k = (0.5, 0, −0.5)", "distance_to_the_next_valence_band_eV": 0.14}, "ground_state": {"method": "r²SCAN+rVV10", "program": "dft", "energy_above_hull_meV_per_atom": 11, "magnetic_order": "none"}, "notes_on_the_results": {"notes": ["The remaining notes are on the crystal's structure and ground state.", "The crystal's relaxation moved far from the starting structure.", "In our tests on compounds of Rh, Ir, Pd, Pt or Au with oxygen or a halogen, so narrow a gap in r²SCAN+rVV10 was typically 45 to 65% narrower than HSE06's, which may itself be too wide."]}, "run_times": {"this_property": ["r²SCAN+rVV10 single point with band energies, 6 runs (8 atoms, 80 k-points): from 9 s (bands at 1 k-point) to 39 s (bands at 293 k-points) on 16 vCPUs, summing to 2.0 min.", "BoltzTraP2, band interpolation and Boltzmann transport (8 atoms, 4 bands, 611 irreducible k-points): 9 s on 4 vCPUs (Intel Xeon).", "Together these used 32 vCPU-minutes."]}}